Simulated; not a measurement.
{"formula": "ScIr4B", "space_group": "P6/mmm", "property": "orbital make-up of the electronic states", "method": {"name": "r²SCAN, with Löwdin's projections of the states", "program": "our DFT code", "known_error": "In our tests on 61 crystals, our DFT code and VASP agreed within 0.05 eV on a centre and 1 point on a share nine times in ten, but another choice of orbitals often changes a share by 10 to 60% of itself, and typically moves a centre by 0.1 eV, or by 0.3 for an early metal's d and 0.7 for a metal's p."}, "notes": ["Our DFT code projects the states on free atoms' orbitals, made orthogonal by Löwdin's method, and our own script averages over energy, so counts and shares are approximate.", "A shell's centre is the mean energy of the middle 80% of its filled states, over all its element's atoms, and its marks are the means around their 10% and 90% points. Its count includes its share of the bonds, so a formally empty shell has one too.", "Energies are from the Fermi level, and states are counted down to −12 eV, or −17 for Sc 3d and B 2p. A shell may have gaps between its marks, so its centre is a mean and needn't be a level. Weight in a distant band can pull a mark far out, and the centre too.", "Densities of states are of both spins, and are converged to about 5%, except beside narrow peaks and in dips. Those at the Fermi level are averaged over about 0.1 eV, so beside a steep edge they take in its tail.", "The rest of the states lies in shells that aren't named, such as most elements' outer s, or in no orbital, as between the atoms. Most metals' empty p shells aren't projected on, so their neighbours' counts and shares take in part of that weight.", "The d shell of Sc is wide enough to take in part of the neighbours' states, so its weight in the filled states and at the Fermi level can be too high.", "These states are calculated without spin–orbit coupling, which would split Ir 5d."], "structure": {"cell": {"a": 5.28, "c": 7.393}, "sites": [["Sc", "1a", 0, 0, 0], ["Sc", "1b", 0, 0, 0.5], ["Ir", "2c", "1/3", "2/3", 0], ["Ir", "6i", 0.5, 0, 0.2937], ["B", "2d", "1/3", "2/3", 0.5]], "relaxed_in": "r²SCAN", "starting_structure": "a guess, made by putting other elements into a known structure and scaling its cell"}, "values": {"filled_shells": {"Sc 3d": {"electrons_per_atom": 1.7, "centre_eV": -2.46, "lower_mark_eV": -5.7, "upper_mark_eV": -0.4}, "Ir 5d": {"electrons_per_atom": 7.9, "centre_eV": -3.4, "lower_mark_eV": -6.4, "upper_mark_eV": -0.7}, "B 2p": {"electrons_per_atom": 2.6, "centre_eV": -5.43, "lower_mark_eV": -8.1, "upper_mark_eV": -1.6}}, "states_at_the_fermi_level_per_eV_per_atom": 0.7, "mean_states_per_eV_per_atom_in_ranges_from_the_fermi_level": {"−1.5 to 0 eV": 0.96, "−0.3 to 0 eV": 0.83, "0 to 0.3 eV": 0.65, "0 to 1.5 eV": 0.56}, "shares_at_the_fermi_level_percent": {"Ir 5d": 78, "Sc 3d": 9, "B 2p": 5, "the rest": 8}, "states_at_the_fermi_level_per_eV_per_atom_of_its_element": {"Sc 3d": 0.38, "Ir 5d": 0.82, "B 2p": 0.23}}, "ground_state": {"method": "r²SCAN", "program": "our DFT code", "energy_above_hull_meV_per_atom": 265, "magnetic_order": "none"}, "notes_on_the_results": {"notes": ["Within 1.5 eV of the Fermi level the density of states, per eV and atom and averaged over about 0.1 eV, is highest (1.21) at −0.45 eV. Within 1.5 eV of the Fermi level it is lowest (0.40) at +1.35 eV."]}, "run_times": {"this_property": ["Our DFT code, r²SCAN single point with density of states (12 atoms, 320 k-points, 1,764-point k-mesh for the density of states): 21 s on 16 vCPUs (Intel Xeon)."]}}